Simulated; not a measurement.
{"formula": "Fr2TlAgI6", "space_group": "Fm-3m", "property": "Bader charges", "method": {"name": "r²SCAN+rVV10, with Bader's analysis of the density", "program": "our DFT code", "known_error": "In our tests on over 100 crystals, our DFT code's and VASP's mean charges of an element differed by 0.01 e in the median, and by about 0.3 e at most, in perchlorates, where our DFT code's match a calculation with all the electrons."}, "notes": ["A Bader charge is not an oxidation state: in a salt it's usually smaller, and in an alloy it also counts how the atoms share the space.", "Our own script averages the atoms' charges, and gives any maximum of the density on a bond between two like atoms of a non-metal or metalloid to those atoms.", "Electrons between the atoms, as in an electride, count as an atom's unless the density has a maximum there.", "The values leave out spin–orbit coupling.", "The remaining notes are on the crystal's structure and ground state.", "Nearly all the compounds of Fr from which the hull is built are copies of like elements' compounds, so a missing competing phase is likelier than usual.", "r²SCAN+rVV10 puts Cu's and Ag's filled d levels too high, so such a compound's gap is typically 1 to 2 eV too narrow, and can close."], "values": {"mean_charges_e": {"Fr": 0.85, "Tl": 0.75, "Ag": 0.42, "I": -0.48}, "mean_basin_volumes_Å3": {"Fr": 46.1, "Tl": 23.2, "Ag": 19.1, "I": 47.8}}, "structure": {"cell": {"a": 11.898}, "sites": [["Fr", "8c", 0.25, 0.25, 0.25], ["Tl", "4a", 0, 0, 0], ["Ag", "4b", 0.5, 0.5, 0.5], ["I", "24e", 0.2546, 0, 0]], "relaxed_in": "r²SCAN+rVV10", "starting_structure": "a guess, made by putting other elements into another crystal's structure, with its cell estimated from like compounds, by learned potentials and a fit to DFT's volumes"}, "ground_state": {"method": "r²SCAN+rVV10", "program": "our DFT code", "energy_above_hull_meV_per_atom": 9, "magnetic_order": "none"}, "run_times": {"this_property": ["Our DFT code, r²SCAN+rVV10 single point with Bader charges (10 atoms, 6×6×6 k-mesh): 47 s on 4 vCPUs (Intel Xeon)."]}}